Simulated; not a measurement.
{"formula": "Hf4RhPd3", "space_group": "Pm", "property": "orbital make-up of the electronic states", "method": {"name": "r²SCAN, with Löwdin's projections of the states", "program": "our DFT code", "known_error": "In our tests on 61 crystals, our DFT code and VASP agreed within 0.05 eV on a centre and 1 point on a share nine times in ten, but another choice of orbitals often changes a share by 10 to 60% of itself, and typically moves a centre by 0.1 eV, or by 0.3 for an early metal's d and 0.7 for a metal's p."}, "notes": ["Our DFT code projects the states on free atoms' orbitals, made orthogonal by Löwdin's method, and our own script averages over energy, so counts and shares are approximate.", "A shell's centre is the mean energy of the middle 80% of its filled states, over all its element's atoms, and its marks are the means around their 10% and 90% points. Its count includes its share of the bonds, so a formally empty shell has one too.", "Energies are from the Fermi level, and states are counted down to −12 eV, or −17 for Hf 5d. A shell may have gaps between its marks, so its centre is a mean and needn't be a level. Weight in a distant band can pull a mark far out, and the centre too.", "Densities of states are of both spins, and are converged to about 5%, except beside narrow peaks and in dips. Those at the Fermi level are averaged over about 0.1 eV, so beside a steep edge they take in its tail.", "The rest of the states lies in shells that aren't named, such as most elements' outer s, or in no orbital, as between the atoms. Most metals' empty p shells aren't projected on, so their neighbours' counts and shares take in part of that weight.", "These states are calculated without spin–orbit coupling, which would split Hf 5d."], "values": {"filled_shells": {"Hf 5d": {"electrons_per_atom": 2.9, "centre_eV": -2.61, "lower_mark_eV": -5.2, "upper_mark_eV": -0.3}, "Rh 4d": {"electrons_per_atom": 8.3, "centre_eV": -3.17, "lower_mark_eV": -4.8, "upper_mark_eV": -1.9}, "Pd 4d": {"electrons_per_atom": 9.1, "centre_eV": -4.17, "lower_mark_eV": -5.3, "upper_mark_eV": -2.7}}, "states_at_the_fermi_level_per_eV_per_atom": 0.69, "mean_states_per_eV_per_atom_in_ranges_from_the_fermi_level": {"−1.5 to 0 eV": 0.57, "−0.3 to 0 eV": 0.74, "0 to 0.3 eV": 0.73, "0 to 1.5 eV": 0.77}, "shares_at_the_fermi_level_percent": {"Hf 5d": 68, "Pd 4d": 7, "Rh 4d": 3, "the rest": 22}, "states_at_the_fermi_level_per_eV_per_atom_of_its_element": {"Hf 5d": 0.94, "Rh 4d": 0.19, "Pd 4d": 0.13}}, "structure": {"cell": {"a": 5.402, "b": 4.404, "c": 6.147, "beta": 90.31}, "sites": [["Hf", "1a", 0, 0, 0], ["Hf", "1a", 0.2268, 0, 0.5027], ["Hf", "1b", 0.5119, 0.5, 0.1467], ["Hf", "1b", 0.7109, 0.5, 0.6598], ["Rh", "1a", 0.5239, 0, 0.8749], ["Pd", "1a", 0.7087, 0, 0.3768], ["Pd", "1b", 0.0236, 0.5, 0.2873], ["Pd", "1b", 0.1995, 0.5, 0.7805]], "relaxed_in": "r²SCAN", "starting_structure": "a guess, made by putting other elements into another crystal's structure, and relaxing or resizing it with learned potentials"}, "ground_state": {"method": "r²SCAN", "program": "our DFT code", "energy_above_hull_meV_per_atom": 14, "magnetic_order": "none"}, "notes_on_the_results": {"notes": ["Within 1.5 eV of the Fermi level the density of states, per eV and atom and averaged over about 0.1 eV, is highest (1.07) at the upper end of that range. Within 1.5 eV of the Fermi level it is lowest (0.43) at +0.85 eV."]}, "run_times": {"this_property": ["Our DFT code, r²SCAN single point with density of states (8 atoms, 336 k-points, 1,980-point k-mesh for the density of states): 70 s on 16 vCPUs (AMD EPYC)."]}}